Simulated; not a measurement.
{"property": "energy of slip along a plane", "host": "Ru", "host_structure": "hcp", "slip": "slip by 1/3[-1 -1 2 3] on (1 1 -2 2)", "series": ["The slip by 1/3[-1 -1 2 3] on (1 1 -2 2) in hcp crystals", "Slip in hcp Ru"], "definition": "It's the generalised stacking-fault energy: the excess over the perfect crystal, for each unit of area, as the crystal above a plane slips on that below. Its highest value is the unstable fault energy, and isn't a dislocation's Peierls barrier. On the straight path the atoms and the cell relax only along the normal. On the free path they also relax sideways, at right angles to the vector. No atom relaxes along the vector, and the plane keeps its smallest cell, so a lower route may exist.", "method": "r²SCAN, with plane waves and PAW, in a leaning periodic cell of 38 atoms with no vacuum, and one slip plane in its 22 Å. The learned potential PET-MAD mapped 187 shifts, up to 1.8 Å to either side of the straight path. Its lowest route gave the free path's starts. The plane waves faded out smoothly about a cutoff of 450 eV, with Gaussian smearing of 0.2 eV, and energies are taken to zero width. It was relaxed on 7×7×1 (generalised) k-points, and its energy is on 12×11×2 (generalised). The DFT code's search for lower electronic states ran on each final structure, on the coarser mesh, and included magnetic ones. PBEsol, RPBE and LDA repeated the highest points as single points on r²SCAN's structures, at 360, 360 and 360 eV. The structures were scaled by 0.996 for PBEsol, 1.011 for RPBE and 0.990 for LDA, which brings the pure host to that functional's own volume. There is no spin–orbit coupling, and no vibration or temperature. Neighbours are listed out to 3.22 Å, or to 1.22 times the nearest one's distance if that is more.", "known_errors": "The energy of slip hasn't been checked against measurements. Cells half as long again moved six curves' tops by 0.3% on average. A search on a wider grid, with about four times the points, found no lower unbroken path for any of 20 curves drawn at random.", "geometry_r2SCAN": {"vector_in_the_printed_cells_ang": [0.0, 5.048, 0.0], "its_length_ang": 5.048, "gap_between_the_atomic_planes_ang": 1.142}, "straight_path": {"highest_energy_mJ_per_m2": {"r2SCAN": 2467, "PBEsol": 2644, "RPBE": 2259, "LDA": 2713}, "agreement": "The methods agree on the sign. They span 454, or 18% of their mean size.", "its_share_of_the_vector": 0.69, "steepest_slope_r2SCAN_GPa": 26.93, "curve_r2SCAN": {"share_of_the_vector": [0.062, 0.125, 0.188, 0.25, 0.312, 0.375, 0.438, 0.5, 0.562, 0.625, 0.688, 0.75, 0.812, 0.875, 0.938], "energy_mJ_per_m2": [411, 1108, 1492, 1435, 1337, 1446, 1685, 1915, 2155, 2386, 2467, 2328, 1928, 1238, 418], "restoring_stress_GPa": [22.14, 18.54, 4.62, -4.9, 0.07, 6.35, 7.97, 6.97, 8.09, 5.52, -0.86, -8.15, -17.22, -25.6, -23.3], "expansion_along_the_normal_ang": [0.04, 0.13, 0.21, 0.25, 0.25, 0.24, 0.23, 0.23, 0.24, 0.3, 0.33, 0.31, 0.24, 0.14, 0.04], "shortest_distance_across_the_plane_ang": ["Ru–Ru 2.59", "Ru–Ru 2.58", "Ru–Ru 2.57", "Ru–Ru 2.54", "Ru–Ru 2.55", "Ru–Ru 2.52", "Ru–Ru 2.42", "Ru–Ru 2.35", "Ru–Ru 2.30", "Ru–Ru 2.29", "Ru–Ru 2.29", "Ru–Ru 2.31", "Ru–Ru 2.35", "Ru–Ru 2.40", "Ru–Ru 2.48"]}, "at_the_highest_point_r2SCAN": {"on_the_coarser_mesh_mJ_per_m2": 2469, "nearest_inequivalent_atoms": [{"element": "Ru", "height_ang": -5.31, "neighbours_ang": "2 Ru at 2.631, 1 Ru at 2.635, 2 Ru at 2.642, 1 Ru at 2.658, 2 Ru at 2.694, 2 Ru at 2.698, 2 Ru at 2.720", "bader_charge_e": 0.0}, {"element": "Ru", "height_ang": -4.13, "neighbours_ang": "1 Ru at 2.620, 2 Ru at 2.642, 2 Ru at 2.659, 1 Ru at 2.671, 2 Ru at 2.683, 3 Ru at 2.721, 1 Ru at 2.733", "bader_charge_e": 0.01}, {"element": "Ru", "height_ang": -3.04, "neighbours_ang": "1 Ru at 2.581, 1 Ru at 2.620, 1 Ru at 2.630, 3 Ru at 2.643, 3 Ru at 2.682, 1 Ru at 2.693, 2 Ru at 2.741", "bader_charge_e": 0.0}, {"element": "Ru", "height_ang": -1.82, "neighbours_ang": "1 Ru at 2.579, 4 Ru at 2.642, 1 Ru at 2.671, 1 Ru at 2.680, 1 Ru at 2.733, 2 Ru at 2.741, 1 Ru at 2.805", "bader_charge_e": -0.01}, {"element": "Ru", "height_ang": -0.83, "neighbours_ang": "1 Ru at 2.290, 2 Ru at 2.580, 5 Ru at 2.643, 1 Ru at 2.805", "bader_charge_e": 0.0}], "cell_ang": [[4.684, 0.0, 0.0], [0.0, 5.048, 0.0], [-2.342, -0.196, 22.02]], "atoms_ang": ["Ru 0.781 0.175 0.771", "Ru 1.561 2.699 0.771", "Ru 3.123 4.499 1.914", "Ru 3.903 1.975 1.914", "Ru 0.781 3.775 3.055", "Ru 1.561 1.251 3.055", "Ru 3.123 3.050 4.201", "Ru 3.903 0.526 4.201", "Ru 0.781 2.326 5.327", "Ru 1.561 4.850 5.327", "Ru 3.123 1.602 6.506", "Ru 3.903 4.126 6.506", "Ru 0.781 0.877 7.597", "Ru 1.561 3.401 7.597", "Ru 3.123 0.153 8.823", "Ru -0.781 2.677 8.823", "Ru 0.781 4.477 9.809", "Ru 1.561 1.953 9.809", "Ru 3.123 2.175 11.470", "Ru -0.781 4.699 11.470", "Ru 0.781 1.451 12.457", "Ru 1.561 3.975 12.457", "Ru 3.123 0.726 13.683", "Ru -0.781 3.250 13.683", "Ru 0.781 0.002 14.774", "Ru 1.561 2.526 14.774", "Ru -1.561 4.325 15.953", "Ru -0.781 1.801 15.953", "Ru 0.781 3.601 17.078", "Ru 1.561 1.077 17.078", "Ru -1.561 2.877 18.224", "Ru -0.781 0.353 18.224", "Ru 0.781 2.152 19.365", "Ru 1.561 4.676 19.365", "Ru -1.561 1.428 20.508", "Ru -0.781 3.952 20.508", "Ru 0.781 0.704 21.650", "Ru 1.561 3.228 21.650"]}}, "free_path": {"highest_energy_mJ_per_m2": {"r2SCAN": 2232, "PBEsol": 2375, "RPBE": 2045, "LDA": 2433}, "agreement": "The methods agree on the sign. They span 388, or 17% of their mean size.", "its_share_of_the_vector": 0.71, "curve_r2SCAN": {"share_of_the_vector": [0.062, 0.125, 0.188, 0.25, 0.312, 0.375, 0.438, 0.5, 0.562, 0.625, 0.688, 0.71, 0.75, 0.812, 0.875, 0.938], "energy_mJ_per_m2": [401, 1100, 1486, 1406, 1319, 1436, 1630, 1718, 1796, 2024, 2212, 2232, 2180, 1835, 1174, 392], "restoring_stress_GPa": [22.22, 18.52, 4.36, -5.09, 0.61, 6.03, 5.1, 1.18, 5.13, 7.85, 3.07, 0.28, -5.56, -16.2, -24.51, -22.13], "expansion_along_the_normal_ang": [0.04, 0.13, 0.21, 0.25, 0.25, 0.24, 0.22, 0.18, 0.17, 0.21, 0.25, 0.26, 0.26, 0.22, 0.14, 0.04], "move_to_the_side_ang": [0.0, 0.0, 0.0, 0.0, 0.0, 0.0, 0.02, 0.02, 0.01, 0.01, 0.01, 0.0, 0.01, 0.0, 0.0, 0.0], "shortest_distance_across_the_plane_ang": ["Ru–Ru 2.59", "Ru–Ru 2.58", "Ru–Ru 2.57", "Ru–Ru 2.55", "Ru–Ru 2.55", "Ru–Ru 2.52", "Ru–Ru 2.45", "Ru–Ru 2.40", "Ru–Ru 2.37", "Ru–Ru 2.36", "Ru–Ru 2.36", "Ru–Ru 2.36", "Ru–Ru 2.37", "Ru–Ru 2.41", "Ru–Ru 2.45", "Ru–Ru 2.51"]}, "at_the_highest_point_r2SCAN": {"on_the_coarser_mesh_mJ_per_m2": 2213, "nearest_inequivalent_atoms": [{"element": "Ru", "height_ang": -1.81, "neighbours_ang": "1 Ru at 2.607, 2 Ru at 2.621, 1 Ru at 2.646, 2 Ru at 2.679, 1 Ru at 2.685, 1 Ru at 2.692, 2 Ru at 2.718, 1 Ru at 2.757", "bader_charge_e": -0.01}, {"element": "Ru", "height_ang": -1.8, "neighbours_ang": "1 Ru at 2.604, 2 Ru at 2.621, 1 Ru at 2.649, 2 Ru at 2.681, 1 Ru at 2.687, 1 Ru at 2.697, 1 Ru at 2.712, 1 Ru at 2.726, 1 Ru at 2.758", "bader_charge_e": -0.01}, {"element": "Ru", "height_ang": -0.77, "neighbours_ang": "1 Ru at 2.360, 1 Ru at 2.566, 2 Ru at 2.590, 1 Ru at 2.607, 1 Ru at 2.660, 2 Ru at 2.680, 1 Ru at 2.718", "bader_charge_e": 0.0}, {"element": "Ru", "height_ang": -0.77, "neighbours_ang": "1 Ru at 2.362, 1 Ru at 2.562, 2 Ru at 2.590, 1 Ru at 2.604, 1 Ru at 2.655, 2 Ru at 2.681, 1 Ru at 2.712", "bader_charge_e": 0.0}, {"element": "Ru", "height_ang": 0.77, "neighbours_ang": "1 Ru at 2.362, 1 Ru at 2.562, 2 Ru at 2.590, 1 Ru at 2.604, 1 Ru at 2.655, 2 Ru at 2.680, 1 Ru at 2.712", "bader_charge_e": 0.0}, {"element": "Ru", "height_ang": 1.81, "neighbours_ang": "1 Ru at 2.607, 2 Ru at 2.621, 1 Ru at 2.646, 2 Ru at 2.679, 1 Ru at 2.685, 1 Ru at 2.693, 2 Ru at 2.718, 1 Ru at 2.758", "bader_charge_e": -0.01}], "cell_ang": [[4.684, 0.0, 0.0], [0.0, 5.048, 0.0], [2.345, -0.083, 21.949]], "atoms_ang": ["Ru 0.775 0.175 0.808", "Ru 1.553 2.699 0.808", "Ru 3.116 4.499 1.952", "Ru 3.896 1.975 1.952", "Ru 0.773 3.775 3.092", "Ru 1.555 1.251 3.093", "Ru 3.117 3.050 4.235", "Ru 3.898 0.526 4.236", "Ru 0.770 2.326 5.366", "Ru 1.561 4.850 5.365", "Ru 3.123 1.602 6.537", "Ru 3.893 4.126 6.534", "Ru 0.775 0.877 7.647", "Ru 1.556 3.401 7.646", "Ru 3.155 0.153 8.836", "Ru 3.862 2.677 8.842", "Ru 5.560 4.477 9.875", "Ru 1.459 1.953 9.870", "Ru 3.215 2.288 11.414", "Ru 3.797 4.812 11.408", "Ru 5.495 1.564 12.442", "Ru 1.519 4.088 12.447", "Ru 3.117 0.840 13.637", "Ru 3.898 3.364 13.637", "Ru 5.465 0.115 14.750", "Ru 6.234 2.639 14.747", "Ru 3.112 4.439 15.919", "Ru 3.904 1.915 15.918", "Ru 5.459 3.715 17.048", "Ru 6.240 1.191 17.048", "Ru 3.118 2.990 18.191", "Ru 3.901 0.466 18.192", "Ru 5.461 2.266 19.332", "Ru 6.242 4.790 19.332", "Ru 3.120 1.542 20.476", "Ru 3.898 4.066 20.475", "Ru 5.460 0.817 21.616", "Ru 6.242 3.341 21.616"]}}, "perfect_crystal_r2SCAN": {"space_group": "P6_3/mmc (194)", "unstrained_cell_to_which_the_indices_refer": {"a_ang": 2.704, "b_ang": 2.704, "c_ang": 4.263, "alpha": 90.0, "beta": 90.0, "gamma": 120.0}, "bulk_modulus_at_fixed_shape_and_sites_GPa": 338, "atoms": [{"element": "Ru", "neighbours_ang": "6 Ru at 2.642, 6 Ru at 2.704", "bader_charge_e": 0.0}]}, "run_times": ["r²SCAN relaxation of the perfect crystal, in the DFT code (2 atoms): 19 s on 8 vCPUs (AMD EPYC).", "a search of paths of slip on the learned potential PET-MAD (22 atoms): 40 s on 16 vCPUs (Intel Xeon).", "r²SCAN single points of the perfect crystal, in the DFT code (38 atoms): 421 s on 8 vCPUs (AMD EPYC).", "r²SCAN relaxations and single points along a slip, in the DFT code, 31 runs (38 atoms): 265 to 554 s each on 16 vCPUs (AMD EPYC).", "PBEsol search for the perfect crystal's volume, in the DFT code (2 atoms): 7 s on 8 vCPUs (AMD EPYC).", "PBEsol single points on r²SCAN's structures, in the DFT code (38 atoms): 296 s on 16 vCPUs (AMD EPYC).", "RPBE search for the perfect crystal's volume, in the DFT code (2 atoms): 9 s on 8 vCPUs (AMD EPYC).", "RPBE single points on r²SCAN's structures, in the DFT code (38 atoms): 310 s on 16 vCPUs (AMD EPYC).", "LDA search for the perfect crystal's volume, in the DFT code (2 atoms): 7 s on 8 vCPUs (AMD EPYC).", "LDA single points on r²SCAN's structures, in the DFT code (38 atoms): 282 s on 16 vCPUs (AMD EPYC)."]}